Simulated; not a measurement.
{"material": "Fd-3m Si(100) on Pnma BaI₂(100)", "family": "junctions of semiconductors and insulators", "design": {"substrate": "BaI2", "film": "Si", "fit": 1}, "method": "One abrupt interface between two stoichiometric slabs in vacuum, at 0 K, with the film strained to the substrate. Indices are on the axes of each space group's standard setting. Each crystal was relaxed beforehand in r²SCAN+rVV10 in VASP. The learned potential PET-MAD ranked its faces and endings, and with D3 chose the arrangement, and but for magnetic metals and some other magnets set the film's thinning and inner displacements and each slab's far face, which DFT holds as they are. r²SCAN+rVV10 in our DFT code (PAW, 480 eV, dipole correction) relaxed up to 6 Å on each side of the interface, and the same atoms of each slab alone, for up to three pairs of endings. The values are those of the pair with the highest work of separation less the cost of its two cuts, which is the potential's less what the bare slabs gain in DFT. Band edges are those of the unstrained bulk crystals in HSE06, plus any spin–orbit shift from r²SCAN in VASP, lined up by the atoms' potentials in each slab's middle, and followed to the interface along any field there.", "check_against_measurements": {"summary": "The valence offsets were compared with published measurements on 103 pairs, whatever face was measured, and the conduction offsets on 40, many of them derived from measured gaps. They were 0.91 and 0.93 eV off (root mean square). Half of the valence offsets were within 0.38 eV, but 19 missed by over 1 eV, and the worst by 3.9 eV. Sorted afterwards, those with a face that is said to be made neutral by a partly filled plane, or with a warning of a field, did no better than predicting no change, and those with a gap of over 6 eV were about 1.2 eV off. The work and the dipole are unchecked. About a fifth of the library was added after this comparison: most of its magnets, ordered alloys and semimetals, every crystal of over 24 atoms, and those with Pr, Nd or a noble gas.", "properties": {"valence offset": {"bar": "missed, with a mean error in a change of 0.92 eV, against a bar of 0.35 and 1.76 for predicting no change", "least_change_taken_as_resolved": "0.95 eV"}, "conduction offset": {"bar": "missed, with a mean error in a change of 0.70 eV, against a bar of 0.35 and 1.42 for predicting no change", "least_change_taken_as_resolved": "0.95 eV"}}}, "known_limit": "Our DFT code often warns that a k-mesh, which is shifted off Γ, lacks the crystal's symmetry. For 107 bulk crystals with that warning, the HSE06 gaps were within 0.1 eV of VASP's. Its effect on the slabs is untested.", "warnings": ["Nothing tests how far the two crystals would react in time, or whether this interface could be grown. Other faces, endings or oxygen contents can give very different values."], "caution": "Some of these results are doubtful; see the notes after them.", "substrate": {"formula": "BaI2", "space_group": "Pnma", "lattice_lengths_A": [8.895, 5.285, 10.696], "face": "(100)", "cells_in_the_ending": 1, "outer_planes_before_relaxing": "I, I at 1.0 Å, Ba₂ at 2.0 Å, I at 2.9 Å", "on_the_relaxed_bare_face": "each element's outermost atom lies at a depth of 0.0 Å for I and 1.5 Å for Ba", "hse06_gap_eV": 3.9, "r2scan_rvv10_gap_without_spin_orbit_coupling_eV": 3.68, "spin_orbit_coupling_included": true, "bare_ionisation_energy_eV": 6.85, "bare_electron_affinity_eV": 2.95}, "film": {"formula": "Si", "space_group": "Fd-3m", "lattice_lengths_A": [5.431, 5.431, 5.431], "face": "(100)", "cells_in_the_ending": 1, "outer_planes_before_relaxing": "Si, Si at 1.4 Å, Si at 2.7 Å", "note": "The lattice lengths are the unstrained crystal's, and the bare levels the strained film's.", "hse06_gap_eV": 1.12, "r2scan_rvv10_gap_without_spin_orbit_coupling_eV": 0.72, "spin_orbit_coupling_included": false, "bare_ionisation_energy_eV": 5.23, "bare_electron_affinity_eV": 4.11}, "fit": "4 cells of Si(100) on 1 of BaI₂(100), with [001] along [010], in 56.5 Å² and 106 atoms; the film is strained by −1.5% and −2.7% in the plane and +1.9% along its normal", "values": {"valence_offset_eV": 2.25, "conduction_offset_eV": -0.53, "work_of_separation_J_per_m2": 0.77, "shortest_distance_across_A": 2.67, "interface_dipole_eV": 0.62, "alignment": "straddling (type I), with the lower conduction edge in Si and the higher valence edge in Si"}, "standard_errors": {}, "definitions": {"valence_offset_eV": "The film's valence edge less the substrate's.", "conduction_offset_eV": "The film's conduction edge less the substrate's.", "work_of_separation_J_per_m2": "The energy to part the interface into two relaxed slabs, with the film still strained.", "shortest_distance_across_A": "The shortest distance between an atom of the substrate and one of the film.", "interface_dipole_eV": "How far joining raises the film's levels against the substrate's, from where a common vacuum level puts them."}, "search": ["the learned potential PET-MAD, with D3's dispersion, relaxed 32 placings of 2 pairs of endings, and has a work of separation of 0.75 J/m² for this one", "BaI₂ ends, before relaxing and in one cell of its face, in I, I at 1.0 Å, Ba₂ at 2.0 Å, I at 2.9 Å", "Si ends, before relaxing and in one cell of its face, in Si, Si at 1.4 Å, Si at 2.7 Å", "the far face of Si, away from the interface, is capped with hydrogen, which the count of atoms includes"], "other_endings": ["in the same DFT with BaI₂ ending in I, I at 1.5 Å, Ba₂ at 2.5 Å, which ranks 0.18 J/m² behind: valence offset +2.58 eV, conduction offset −0.20 eV, dipole +0.52 eV and work of separation 0.58 J/m², with a bare ionisation energy of 7.28 eV for BaI₂ and Si–I nearest across (its joined cell's furthest atom, of I, moved 1.02 Å; less sure, for states deep in a bare slab's gap)"], "bonding": "shortest distance across 2.67 Å (Si–I, the film's atom first); contacts within 1.17 times their covalent radii and 0.7 Å of both atoms' shortest: Si–I 3.5 per nm² at 2.67–2.70 Å, Si–Ba 1.8 per nm² at 3.32 Å", "structure": {"cell_A": [[5.285, 0.0, 0.0], [0.0, 10.696, 0.0], [0.0, 0.0, 60.48]], "symbols": "I I Ba Ba I I I I Ba Ba I I I I Ba Ba I I I I Ba Ba I I I I Ba Ba I I Si Si Si Si Si Si Si Si Si Si Si Si Si Si Si Si Si H H Si Si Si Si Si Si Si Si Si Si Si Si Si Si Si Si Si H H Si Si Si Si Si Si Si Si Si Si Si Si Si Si Si Si Si H H Si Si Si Si Si Si Si Si Si Si Si Si Si Si Si Si Si H H", "substrate_atoms": 30, "positions_from_the_learned_potential_A": [[1.31, 3.27, 7.09], [1.32, 9.8, 7.38], [1.32, 6.67, 8.92], [3.96, 1.34, 8.57], [3.97, 4.68, 9.74], [3.97, 8.88, 10.62], [1.32, 1.71, 11.19], [1.32, 6.1, 12.29], [1.32, 9.42, 13.22], [3.96, 4.07, 13.25], [3.96, 0.75, 14.19], [3.96, 7.14, 15.22], [1.32, 3.55, 15.7], [1.32, 9.95, 16.74], [1.32, 6.63, 17.67], [3.96, 1.28, 17.7], [3.96, 4.6, 18.64], [3.96, 8.9, 19.67], [1.32, 1.8, 20.15], [1.32, 6.1, 21.19], [1.32, 9.42, 22.12], [3.96, 4.07, 22.15], [3.96, 0.75, 23.08], [3.94, 7.01, 24.25], [1.36, 3.48, 24.84], [1.3, 9.95, 25.57], [1.28, 6.62, 26.59], [3.92, 1.22, 26.56], [3.96, 4.44, 27.84], [3.93, 8.79, 28.16], [4.07, 9.74, 52.0], [2.98, 8.17, 50.69], [1.66, 9.51, 49.31], [2.97, 0.16, 47.93], [4.28, 9.52, 46.55], [2.96, 8.18, 45.17], [1.64, 9.52, 43.78], [2.96, 0.16, 42.4], [4.28, 9.52, 41.02], [2.96, 8.18, 39.63], [1.64, 9.52, 38.25], [2.96, 0.16, 36.86], [4.28, 9.52, 35.48], [2.96, 8.2, 34.17], [1.72, 9.51, 32.73], [2.9, 0.22, 31.26], [4.86, 10.04, 30.28], [4.45, 9.38, 53.39], [3.02, 0.07, 52.2], [4.07, 4.39, 52.0], [2.98, 2.82, 50.69], [1.66, 4.16, 49.31], [2.97, 5.51, 47.93], [4.28, 4.17, 46.55], [2.96, 2.84, 45.17], [1.64, 4.17, 43.78], [2.96, 5.51, 42.4], [4.28, 4.17, 41.02], [2.96, 2.84, 39.63], [1.64, 4.17, 38.25], [2.96, 5.51, 36.86], [4.28, 4.17, 35.48], [2.97, 2.83, 34.13], [1.68, 4.1, 32.69], [2.93, 5.58, 31.37], [4.86, 4.78, 30.32], [4.45, 4.03, 53.39], [3.02, 5.42, 52.2], [1.42, 1.72, 52.0], [0.34, 0.15, 50.69], [4.3, 1.49, 49.31], [0.32, 2.84, 47.93], [1.64, 1.5, 46.55], [0.32, 0.16, 45.17], [4.28, 1.5, 43.78], [0.32, 2.84, 42.4], [1.64, 1.5, 41.02], [0.32, 0.16, 39.63], [4.28, 1.5, 38.25], [0.32, 2.84, 36.86], [1.64, 1.5, 35.48], [0.31, 0.18, 34.04], [4.23, 1.56, 32.66], [0.38, 2.75, 31.22], [1.26, 1.08, 29.69], [1.81, 1.36, 53.39], [0.37, 2.75, 52.2], [1.42, 7.06, 52.0], [0.34, 5.49, 50.69], [4.3, 6.83, 49.31], [0.32, 8.19, 47.93], [1.64, 6.85, 46.55], [0.32, 5.51, 45.17], [4.28, 6.85, 43.78], [0.32, 8.18, 42.4], [1.64, 6.85, 41.02], [0.32, 5.51, 39.63], [4.28, 6.85, 38.25], [0.32, 8.18, 36.86], [1.64, 6.85, 35.48], [0.32, 5.5, 34.06], [4.24, 6.92, 32.76], [0.4, 8.15, 31.38], [1.26, 6.47, 29.93], [1.81, 6.7, 53.39], [0.37, 8.1, 52.2]], "relaxed_positions_A": [[1.31, 3.27, 7.09], [1.32, 9.8, 7.38], [1.32, 6.67, 8.92], [3.96, 1.34, 8.57], [3.97, 4.68, 9.74], [3.97, 8.88, 10.62], [1.32, 1.71, 11.19], [1.32, 6.1, 12.29], [1.32, 9.42, 13.22], [3.96, 4.07, 13.25], [3.96, 0.75, 14.19], [3.96, 7.14, 15.22], [1.32, 3.55, 15.7], [1.32, 9.95, 16.74], [1.32, 6.63, 17.67], [3.96, 1.28, 17.7], [3.96, 4.6, 18.64], [3.96, 8.9, 19.67], [1.32, 1.8, 20.15], [1.32, 6.1, 21.19], [1.32, 9.42, 22.12], [3.96, 4.07, 22.15], [3.96, 0.75, 23.08], [3.94, 7.08, 24.15], [1.36, 3.54, 24.72], [1.3, 9.98, 25.55], [1.28, 6.65, 26.58], [3.92, 1.19, 26.7], [3.94, 4.45, 27.79], [3.93, 8.73, 28.14], [4.07, 9.74, 51.96], [2.99, 8.17, 50.65], [1.66, 9.51, 49.27], [2.97, 0.16, 47.89], [4.29, 9.52, 46.51], [2.97, 8.18, 45.13], [1.65, 9.52, 43.74], [2.97, 0.16, 42.36], [4.29, 9.52, 40.98], [2.97, 8.18, 39.59], [1.65, 9.52, 38.21], [2.97, 0.16, 36.83], [4.29, 9.52, 35.44], [2.97, 8.2, 34.13], [1.73, 9.49, 32.7], [2.89, 0.21, 31.23], [4.86, 10.03, 30.27], [4.45, 9.38, 53.35], [3.02, 0.07, 52.16], [4.07, 4.39, 51.96], [2.99, 2.82, 50.65], [1.66, 4.16, 49.27], [2.97, 5.51, 47.89], [4.29, 4.17, 46.51], [2.97, 2.84, 45.13], [1.65, 4.17, 43.74], [2.97, 5.51, 42.36], [4.29, 4.17, 40.98], [2.97, 2.84, 39.59], [1.65, 4.17, 38.21], [2.97, 5.51, 36.83], [4.29, 4.17, 35.44], [2.97, 2.83, 34.1], [1.69, 4.09, 32.65], [2.91, 5.57, 31.33], [4.87, 4.78, 30.3], [4.45, 4.03, 53.35], [3.02, 5.42, 52.16], [1.43, 1.72, 51.96], [0.34, 0.15, 50.65], [4.31, 1.48, 49.27], [0.33, 2.84, 47.89], [1.65, 1.5, 46.51], [0.32, 0.16, 45.13], [4.29, 1.5, 43.74], [0.32, 2.84, 42.36], [1.65, 1.5, 40.98], [0.32, 0.16, 39.59], [4.29, 1.5, 38.21], [0.32, 2.84, 36.83], [1.65, 1.5, 35.44], [0.31, 0.17, 34.0], [4.23, 1.56, 32.63], [0.38, 2.74, 31.19], [1.24, 1.06, 29.68], [1.81, 1.36, 53.35], [0.38, 2.75, 52.16], [1.43, 7.06, 51.96], [0.34, 5.49, 50.65], [4.31, 6.83, 49.27], [0.33, 8.19, 47.89], [1.65, 6.85, 46.51], [0.32, 5.51, 45.13], [4.29, 6.85, 43.74], [0.32, 8.18, 42.36], [1.65, 6.85, 40.98], [0.32, 5.51, 39.59], [4.29, 6.85, 38.21], [0.32, 8.18, 36.83], [1.65, 6.85, 35.44], [0.33, 5.49, 34.01], [4.24, 6.91, 32.72], [0.41, 8.12, 31.35], [1.27, 6.46, 29.9], [1.81, 6.7, 53.35], [0.38, 8.1, 52.16]], "largest_force_eV_per_A": 0.02}, "notes_on_the_results": {"warnings": ["Alone, the slab of Si has states deep in its gap, as a face that isn't fully reconstructed does. Its bare levels, the dipole and the work may therefore be far from a real surface's, and so may the line-up where the crystals hardly bond."]}, "run_times": ["structure search with the learned potential PET-MAD and D3 (106 atoms): 236 s on 16 vCPUs (AMD EPYC).", "r²SCAN+rVV10 potentials and edges of a bulk crystal in our DFT code, 2 runs (2 to 12 atoms): 5 to 6 s each on 16 vCPUs (AMD EPYC, Intel Xeon).", "HSE06 band edges of a bulk crystal in our DFT code, 2 runs (2 to 12 atoms): 6 to 20 s each on 16 vCPUs (AMD EPYC, Intel Xeon).", "r²SCAN+rVV10 relaxation of a slab in our DFT code, 5 runs (30 to 106 atoms): 23 to 372 s each on 16 vCPUs (AMD EPYC).", "r²SCAN+rVV10 single point of a slab in our DFT code, 5 runs (30 to 106 atoms): 12 to 229 s each on 16 vCPUs (AMD EPYC, Intel Xeon)."]}